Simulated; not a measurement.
{"material": "amorphous Ge₂₈As₂₁S₅₁", "family": "chalcogenide glasses", "design": {"Ge": 28, "As": 21, "Sb": 0, "Si": 0, "Ga": 0, "chalcogens": {"S": 100}}, "nominal_atomic_percent": {"Ge": 28, "As": 21, "S": 51.0}, "method": "One small cell of this glass, which a learned potential quenched from the melt. r²SCAN-D3 in the DFT code relaxed the atoms without spin, in a cell whose volume the potential had set, and HSE06 was run on the result. A gap lies between a cell's highest filled and lowest empty levels at Γ. The gap without tail states leaves about four orbitals per hundred atoms out of each band. The formation energy is from the elements' crystals, with no correction. The quench is many orders of magnitude faster than any real melt's, and the glass has no hydrogen or pores, so a deposited film may be denser or lighter. This composition may crystallise or unmix when it is really melted. In tests r²SCAN-D3 lowered the potential's resting cells by 20 to 75 meV/atom, so the potential's structures are approximate.", "check_against_measurements": "None of these values has been checked against measurements.", "atoms_in_the_cell": {"As": 18, "Ge": 23, "S": 42}, "shows_crystalline_order": false, "formation_energy_ev_per_atom": -0.16, "r2scan_gap_ev": 1.259, "r2scan_gap_without_tail_states_ev": 1.84, "hse06_gap_ev": 1.671, "hse06_gap_without_tail_states_ev": 2.338, "relaxation": {"converged": true, "steps": 19, "energy_change_ev": -2.368, "largest_force_left_ev_per_angstrom": 0.035}, "structure_from_the_learned_potential": {"cubic_cell_side_angstrom": 13.058, "positions_angstrom": {"As": [[3.235, 5.076, 5.511], [11.368, 9.364, 12.241], [8.595, 4.669, 5.622], [5.799, 8.384, 9.028], [11.903, 5.045, 2.019], [5.92, 4.818, 5.369], [4.932, 9.609, 7.051], [6.611, 11.453, 7.267], [11.981, 0.378, 7.897], [6.58, 1.542, 0.8], [2.327, 0.875, 11.479], [7.748, 9.912, 8.876], [11.524, 4.566, 9.247], [12.924, 4.029, 4.177], [0.657, 10.011, 5.717], [3.444, 11.062, 10.606], [2.467, 8.725, 0.015], [5.321, 9.516, 11.219]], "Ge": [[3.032, 10.605, 8.202], [12.358, 7.477, 0.6], [8.606, 8.419, 7.052], [9.714, 3.996, 1.783], [7.285, 5.213, 9.002], [12.075, 0.299, 12.846], [10.046, 13.022, 2.593], [0.711, 12.417, 6.411], [10.648, 10.445, 9.31], [8.436, 0.436, 12.572], [9.867, 11.414, 5.884], [11.643, 6.939, 3.571], [9.318, 6.803, 10.934], [3.176, 0.622, 0.715], [6.827, 1.898, 10.082], [8.262, 6.317, 3.874], [9.416, 3.006, 4.036], [3.89, 2.61, 10.731], [2.595, 12.251, 3.699], [9.191, 3.636, 12.316], [4.142, 2.228, 3.752], [1.999, 4.697, 8.941], [12.708, 2.383, 9.675]], "S": [[0.187, 5.992, 9.121], [8.227, 5.712, 1.73], [10.928, 5.215, 11.511], [1.634, 9.994, 11.375], [10.268, 1.575, 11.765], [6.19, 6.9, 4.468], [1.355, 9.197, 7.72], [0.955, 0.483, 4.494], [3.127, 2.845, 5.667], [2.909, 2.516, 1.881], [12.487, 5.933, 5.375], [11.024, 11.52, 3.975], [9.17, 11.835, 0.856], [4.64, 0.066, 4.075], [7.324, 5.894, 11.273], [1.239, 6.876, 12.695], [2.023, 11.963, 1.544], [12.452, 11.939, 9.476], [11.648, 1.325, 1.845], [0.5, 2.174, 11.964], [9.785, 0.113, 7.261], [5.919, 3.576, 3.49], [3.04, 4.641, 10.912], [7.506, 12.883, 10.595], [2.687, 12.685, 7.464], [4.214, 7.753, 12.027], [10.804, 9.638, 7.01], [9.706, 8.017, 3.942], [8.421, 1.005, 3.751], [12.927, 8.469, 2.598], [5.855, 2.856, 12.003], [11.791, 8.622, 10.181], [11.413, 2.595, 5.034], [8.486, 3.15, 9.257], [9.237, 8.594, 12.282], [2.644, 10.179, 4.581], [5.256, 12.826, 0.465], [1.491, 2.631, 8.35], [4.967, 2.015, 8.848], [3.539, 5.701, 7.658], [7.726, 10.887, 5.368], [9.321, 6.654, 8.634]]}}, "structure_relaxed_by_dft": {"cubic_cell_side_angstrom": 13.058, "positions_angstrom": {"As": [[2.395, 4.804, 5.249], [11.255, 9.311, 12.196], [8.638, 4.665, 5.646], [5.672, 8.336, 8.944], [11.954, 5.478, 1.834], [6.128, 4.554, 5.496], [5.045, 9.84, 7.103], [6.833, 11.508, 7.518], [12.153, 0.334, 7.7], [6.727, 1.851, 0.683], [2.206, 0.766, 11.625], [7.765, 9.738, 8.989], [11.576, 4.446, 9.398], [12.976, 4.549, 4.555], [0.87, 9.724, 5.745], [3.471, 11.036, 10.719], [2.49, 8.668, 13.018], [5.355, 9.435, 11.16]], "Ge": [[3.13, 10.765, 8.26], [12.374, 7.543, 0.538], [8.601, 8.353, 7.084], [9.85, 4.228, 1.734], [7.129, 5.28, 8.916], [12.188, 0.437, 12.976], [10.164, 0.061, 2.666], [0.666, 12.159, 6.225], [10.595, 10.59, 9.199], [8.508, 0.512, 12.579], [9.826, 11.37, 5.796], [11.474, 7.226, 3.435], [9.165, 6.784, 10.924], [3.427, 0.619, 0.724], [6.762, 1.86, 10.107], [8.179, 6.335, 3.932], [9.816, 3.205, 4.065], [3.391, 2.396, 10.206], [2.671, 12.047, 3.663], [9.156, 3.671, 12.333], [4.087, 2.122, 3.845], [2.038, 4.864, 8.924], [12.67, 2.159, 10.026]], "S": [[0.129, 5.962, 9.089], [7.968, 5.487, 1.891], [10.874, 5.189, 11.516], [1.695, 9.757, 11.171], [10.34, 1.629, 11.833], [6.114, 6.715, 4.741], [1.612, 9.173, 7.793], [0.899, 0.132, 4.268], [2.876, 2.658, 5.629], [2.974, 2.444, 1.907], [12.172, 6.456, 5.451], [10.94, 11.38, 3.872], [9.199, 11.968, 0.928], [4.607, 13.045, 4.214], [7.192, 5.897, 11.23], [1.258, 6.82, 12.732], [2.409, 11.829, 1.444], [12.495, 11.948, 9.363], [11.776, 1.401, 1.989], [0.633, 2.34, 12.305], [9.992, 0.139, 7.045], [5.866, 3.404, 3.546], [3.499, 4.604, 10.623], [7.537, 12.878, 10.68], [2.486, 12.725, 7.433], [4.272, 7.678, 12.049], [10.783, 9.632, 6.916], [9.452, 8.172, 3.717], [8.692, 1.238, 3.824], [12.753, 8.777, 2.43], [5.825, 2.833, 11.925], [11.688, 8.686, 10.114], [11.673, 2.908, 5.434], [8.294, 3.082, 9.128], [9.142, 8.466, 12.353], [2.76, 9.975, 4.464], [5.538, 12.973, 0.732], [1.59, 2.663, 8.679], [4.947, 1.574, 8.814], [3.05, 5.79, 7.163], [7.686, 10.948, 5.446], [9.247, 6.607, 8.68]]}}, "run_times": ["a learned potential's quench at 0.5 K/ps in LAMMPS, 4 melts to a run, 4 runs (400 atoms): 6,341 to 6,609 s each on 4 vCPUs (AMD EPYC).", "a learned potential's quench of 6 small cells in LAMMPS (78 atoms): 265 s on 4 vCPUs (AMD EPYC).", "r²SCAN-D3 relaxation, 6 runs (78 to 83 atoms): 55 to 369 s each on 16 vCPUs (AMD EPYC, Intel Xeon).", "r²SCAN-D3 single point, 6 runs (78 to 83 atoms): 7 to 55 s each on 16 vCPUs (AMD EPYC, Intel Xeon).", "HSE06 single point, 6 runs (78 to 83 atoms): 19 to 87 s each on 16 vCPUs (AMD EPYC, Intel Xeon)."]}